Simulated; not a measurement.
{"formula": "In2Se3", "space_group": "I4_1/amd", "property": "orbital make-up of the electronic states", "method": {"name": "r²SCAN+rVV10, with Löwdin's projections of the states", "program": "our DFT code", "known_error": "In our tests on 61 crystals, our DFT code and VASP agreed within 0.05 eV on a centre and 1 point on a share nine times in ten, but another choice of orbitals often changes a share by 10 to 60% of itself, and typically moves a centre by 0.1 eV, or by 0.3 for an early metal's d and 0.7 for a metal's p."}, "notes": ["Our DFT code projects the states on free atoms' orbitals, made orthogonal by Löwdin's method, and our own script averages over energy, so counts and shares are approximate.", "A shell's centre is the mean energy of the middle 80% of its filled states, over all its element's atoms, and its marks are the means around their 10% and 90% points. Its count includes its share of the bonds, so a formally empty shell has one too.", "Energies are from the valence-band top, and states are counted down to −17 eV. A shell may have gaps between its marks, so its centre is a mean and needn't be a level. Weight in a distant band can pull a mark far out, and the centre too.", "The shares of the highest filled and the lowest empty state are means over any states that are degenerate with them. Those within 0.3 eV can differ, since a flatter band nearby can outweigh that state.", "The rest of the states lies in shells that aren't named, such as most elements' outer s, or in no orbital, as between the atoms.", "These states are calculated without spin–orbit coupling, which would split In 5p and Se 4p."], "caution": "The crystal's structure or ground state is in some doubt; see the notes after the results.", "structure": {"origin_choice": 2, "cell": {"a": 8.008, "c": 33.854}, "sites": [["In", "8c", 0, 0, 0], ["In", "8e", 0, 0.25, 0.2046], ["In", "16h", 0, 0.0231, 0.6671], ["Se", "16h", 0, 0.0049, 0.0793], ["Se", "16h", 0, 0.0082, 0.7488], ["Se", "16h", 0, 0.0239, 0.4134]], "relaxed_in": "r²SCAN+rVV10", "starting_structure": "a guess, made by putting other elements into another crystal's structure, and relaxing or resizing it with learned potentials"}, "values": {"filled_shells": {"In 5s": {"electrons_per_atom": 1.0, "centre_eV": -5.67, "lower_mark_eV": -11.6, "upper_mark_eV": -3.2}, "In 5p": {"electrons_per_atom": 1.6, "centre_eV": null, "lower_mark_eV": null, "upper_mark_eV": -1.3}, "Se 4p": {"electrons_per_atom": 4.5, "centre_eV": -2.05, "lower_mark_eV": -5.0, "upper_mark_eV": -0.4}}, "shares_within_0.3_eV_of_the_valence_band_top_percent": {"Se 4p": 97, "In 5p": 1, "the rest": 2}, "shares_within_0.3_eV_of_the_conduction_band_bottom_percent": {"In 5s": 46, "Se 4p": 30, "In 5p": 7, "the rest": 17}, "shares_of_the_highest_filled_state_percent": {"Se 4p": 97, "In 5p": 1, "the rest": 2}, "shares_of_the_lowest_empty_state_percent": {"In 5s": 51, "Se 4p": 24, "In 5p": 6, "the rest": 19}}, "ground_state": {"method": "r²SCAN+rVV10", "program": "our DFT code", "energy_above_hull_meV_per_atom": 0, "magnetic_order": "none"}, "notes_on_the_results": {"notes": ["Part of In 5p lies far down, among the s bands, which pull its lower mark down to −12.7 eV, and can pull its centre too, which comes out at −5.20 eV, so neither is given as a value.", "The remaining notes are on the crystal's structure and ground state.", "At its size, the gap in r²SCAN+rVV10 is typically 20 to 40% too narrow, by our tests, and can be under half the real one."]}, "run_times": {"this_property": ["Our DFT code, r²SCAN+rVV10 single point with density of states (40 atoms, 4×4×4 k-mesh, 7×7×7 k-mesh for the density of states): 2.4 min on 16 vCPUs (AMD EPYC)."]}}